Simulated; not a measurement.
{"film": "amorphous In–Ga–Zn oxide (In:Ga:Zn = 1:2:1)", "defect": "an added O₂ molecule", "series": "O₂ molecules in amorphous In–Ga–Zn oxide (In:Ga:Zn = 1:2:1), from site to site", "method": "Plane-wave PAW DFT in our DFT code, at the one k-point (¼, ¼, ¼) and at the film's own fixed lattice. r²SCAN found the structures, with the middle of a smooth cutoff at 330 eV in the searches and then at 540 eV. HSE06, DD-PBE0 and HISS are single points at those structures, at 510 eV. DD-PBE0 has 1/ε∞ = 0.287 of exact exchange, by the film's calculated ε∞, and HISS is a double range-separated hybrid. An even number of electrons was relaxed without spin, and then tested for a lower magnetic state in r²SCAN, but not in the hybrids. \"HSE06, relaxed\" is no single point, but has each structure converged again in HSE06. At each charge DFT relaxed starting structures about the site. Where a first round of those gave a form of the wanted sort, with an even number of electrons, a learned potential proposed more. The lowest form of that sort was taken, which needn't be the lowest in the cell. Where hops were searched, it then settled, step by step, into any lower minimum that it reaches with its charge kept, either over less than 0.2 eV or, if that minimum is no hop away, by a way no higher than its lowest hop. The film wasn't annealed about it. The two added O stay bonded: as a molecule at 0, a superoxide at −1 and a peroxide at −2. Unlike other even forms, the molecule was relaxed with spin, as a triplet, and has to keep at least 1.4 of its spin of 2 on its own atoms. Two separate added O may lie lower, and so may the charge −4, as two oxide ions. The first starts lay within about 3.5 Å of the chosen O, and were followed wherever they relaxed to. No dispersion correction was added, which would lower a molecule's energy in the film. Its turning and rattling are treated as harmonic vibrations, which is crude in a wide void. A hop moves the defect by over 1.5 Å, or changes which anions are bonded to each other. It keeps its charge all the way, and in r²SCAN has a barrier back of at least 0.15 eV. Ways on which the charge leaves for a band weren't aimed at, and don't count. A hop may only cross the void that it's in, and leaving that can take several times as much, so the lowest doesn't show how mobile it is. It starts beside its cell's widest void, so the barriers to leaving that are probably higher than those between narrower places. Only the triplet's moves to other voids were aimed at, and at most sites only to those in which the molecule has at least 1.6 of its spin. That shuts out narrow voids, and any where it shares its spin with the film's O. A way counts if it keeps 1.4 at every minimum, though it may have less at a saddle. Splitting, or bonding to the film's O as a singlet, may be easier. A hop's barrier is r²SCAN's highest saddle over the start, with no zero-point energy or correction for images. Where it has several, those within 0.1 eV of that one were tested too, and some lower ones, as where its prefactor is large. Its rate adds the waiting time over any of them that lengthens the wait by a quarter or more in some method. An untested one may still be the slowest. A rate is along that one way, and counts no time in any minimum but the start. A hop's end may fall further. A single hop may be undone, so these aren't the activation energies of diffusion. Climbing-image nudged elastic bands (NEBs) ran towards the likeliest neighbouring minima. A saddle was sought at each hump, and any that converged was relaxed down both sides, until saddles, or NEBs with no hump, joined the two ends, or a few rounds had run. The lowest hops found are given, with each sort of end in turn. Rates are from harmonic transition-state theory with quantum modes and no thermal expansion, times Skodje and Truhlar's tunnelling factor for a parabolic barrier. A prefactor is one saddle's rate divided by exp(−barrier/kT), so it includes the zero-point energy, which the barrier leaves out. Every method's rate has r²SCAN's prefactor, in which any other mode within 15 cm⁻¹ of zero counts as 15. The modes are the whole cell's, at the lower cutoff. Structures and charges are r²SCAN's. A way that was still unjoined after a few rounds of NEBs was dropped, unless those put it under every joined hop, in which case more were run. In, Ga and Zn count as bonded to O, F or N within 2.65, 2.35 and 2.5 Å, and to Cl within 0.35 more. Two anions are bonded within 2.1 Å, or 2.3 with Cl. A metal's count of O leaves out an added O₂. Its bond to O is broken or made if it passes that length by 0.15 Å on both sides.", "film's_making": "The film is modelled by 8 cubic, periodic and stoichiometric cells of 171 atoms, with no surface and no hydrogen of their own. A learned potential cooled each from a melt, at 10 K/ps from 1,900 to 700 K, at no pressure. r²SCAN relaxed the cells to zero pressure, though a cube keeps a shear stress of about 1 GPa, and aged them: it put a vacancy (neutral, and +2) or a proton at each O, or a hydride beside each metal atom, relaxed, undid that and relaxed again, and kept any form that was over 0.04 eV lower with no O–O or metal–metal bond. A wider search can still find lower ones. A sputtered or ALD film isn't made so, and its structure may differ.", "known_errors": "At 14 sites of seven such defects in two compositions, r²SCAN's search was repeated with about twice the starts and paths. Two, of F and Cl in an O's place, found lower starts and hadn't ended. Of the others' 14 lowest barriers, eight stayed within 0.05 eV, and six fell, by 3 to 23%, so a lower hop is often missed. Converged again in cells four times as large, in r²SCAN at the lower cutoff, 13 barriers moved by 0.06 eV (root mean square; 4% of their mean), and one of them by about 20%. Another, which moves 26 atoms, didn't converge there. At the same structures, 94 r²SCAN barriers, none of them O₂'s, differed in VASP by 0.05 eV (root mean square; 4% of their mean), and the oxide ion's by 9%. Against the RPA at the same structures, 131 barriers of F, Cl, N₂ and the oxide ion differed by 8% in r²SCAN, 4% in HSE06, 5% in DD-PBE0 and 14% in HISS (root mean squares, over their mean of 1.3 eV). These defects' prefactors weren't tested, and nor was the harmonic approximation.", "lab_check": "We know of no measured barrier or rate that is surely this defect's, so these values are unchecked.", "cell": {"atoms": "In18 Ga36 Zn18 O99", "side_Å": 12.81, "film's_density_g/cm³": 5.66}, "site": "cell 7, site 85, an O that was chosen beside its cell's widest void", "charges": [{"charge": "0", "start": {"it_is": "a triplet O₂ molecule", "bonds": ["O–O at 1.211 Å"], "its_anions": [{"atom": "O", "its_metals_(and_how_many_O_each_has)": "Zn at 2.37 Å (4 O)", "Bader_charge_e": -0.11, "spin": 0.85}, {"atom": "O", "its_metals_(and_how_many_O_each_has)": "none", "Bader_charge_e": -0.03, "spin": 0.93}]}, "other_charges'_lowest_forms,_with_electrons_at_the_conduction_edge": {"−1": {"away_Å": 0.3, "over_this_start,_with_that_move_but_no_barrier_eV": {"r²SCAN": -0.65, "HSE06": -0.82, "DD-PBE0": -1.23, "HISS": -1.1, "HSE06, relaxed": -0.85}}, "−2": {"away_Å": 0.7, "over_this_start,_with_that_move_but_no_barrier_eV": {"r²SCAN": -1.05, "HSE06": -1.5, "DD-PBE0": -2.38, "HISS": -2.27, "HSE06, relaxed": -1.56}}}, "search": "12 relaxations at neighbouring places, 9 NEBs and 10 saddles, some of which may be the same", "hops": [{"hop": "O₂ moves to another place", "its_move_Å": 2.44, "saddles_on_the_way": 2, "at_the_highest": "a rearrangement on the way", "film's_change": {"furthest_move": "O by 2.64 Å", "move_over_0.5_Å": "5 O, 1 Ga and 1 In", "bonds_broken": "2 In–O and 1 Ga–O", "bonds_made": "1 In–O, 2 Ga–O and 1 Zn–O"}, "saddle": {"its_unstable_mode_moves_most": "Ga", "bonds": ["O–O at 1.213 Å"], "its_anions": [{"atom": "O", "its_metals_(and_how_many_O_each_has)": "none", "Bader_charge_e": -0.06, "spin": 0.9}, {"atom": "O", "its_metals_(and_how_many_O_each_has)": "none", "Bader_charge_e": -0.1, "spin": 0.85}], "moving_O's_metals": "Ga at 1.84 Å (4 O), Zn at 1.95 Å (4 O), Zn at 2.02 Å (4 O)", "atoms_within_3.5_Å_of_the_moving_O_xyz": "O 0.00 0.00 0.00; Ga 0.02 0.48 1.78; Zn -1.78 0.27 -0.75; Zn 0.44 -1.97 0.02; Ga 1.10 1.94 -1.43; O 0.91 -0.15 -2.59; O 0.49 2.71 0.03; O -0.28 -0.08 -2.80; O 1.75 0.93 2.17; O -2.88 -0.49 0.87; O 1.58 -2.13 1.59; O -1.36 -2.63 1.00; O 0.13 -2.61 -1.74; O -1.05 1.91 2.28; O -0.64 -0.75 3.06; O -2.23 2.16 -0.90; O -2.36 -1.21 -1.90", "imaginary_wavenumber_cm⁻¹": 115}, "end": {"it_is": "a triplet O₂ molecule", "bonds": ["O–O at 1.214 Å"], "its_anions": [{"atom": "O", "its_metals_(and_how_many_O_each_has)": "Zn at 2.48 Å (4 O)", "Bader_charge_e": -0.14, "spin": 0.81}, {"atom": "O", "its_metals_(and_how_many_O_each_has)": "none", "Bader_charge_e": -0.01, "spin": 0.98}]}, "end_over_the_start_eV": {"r²SCAN": 0.25, "HSE06": 0.29, "DD-PBE0": 0.32, "HISS": 0.37, "HSE06, relaxed": 0.3}, "barrier_eV": {"r²SCAN": 0.64, "HSE06": 0.69, "DD-PBE0": 0.71, "HISS": 0.75, "HSE06, relaxed": 0.66}, "barrier's_range_across_methods": {"eV": 0.11, "percent_of_their_mean": 16}, "zero-point_change_eV": -0.03, "rates": {"100 °C": {"prefactor_THz": 27.0, "log10_of_the_rate_per_second": {"r²SCAN": 4.8, "HSE06": 4.1, "DD-PBE0": 3.8, "HISS": 3.3, "HSE06, relaxed": 4.6}, "range_in_decades": 1.5}, "250 °C": {"prefactor_THz": 25.0, "log10_of_the_rate_per_second": {"r²SCAN": 7.2, "HSE06": 6.7, "DD-PBE0": 6.5, "HISS": 6.2, "HSE06, relaxed": 7.1}, "range_in_decades": 1.1}, "400 °C": {"prefactor_THz": 24.0, "log10_of_the_rate_per_second": {"r²SCAN": 8.6, "HSE06": 8.2, "DD-PBE0": 8.1, "HISS": 7.8, "HSE06, relaxed": 8.5}, "range_in_decades": 0.8}}}], "barriers_of_the_other_hops_that_were_found,_in_r²SCAN_at_the_lower_cutoff_eV": [1.78], "notes": ["In r²SCAN, HSE06, DD-PBE0, HISS and relaxed HSE06, another charge's lowest form lies under the top of every hop that was found, so it may sooner change its charge in a film that has free electrons. Doing so in place may take more."]}], "note_on_the_runs": "A run of rough relaxations has up to four, with the time of all and the steps of the longest.", "run_times": ["rough r²SCAN relaxations of a search, in our DFT code, 3 runs (173 atoms): 1,031 to 2,544 s each on 8 vCPUs (AMD EPYC 9755, Intel Xeon).", "rough r²SCAN bands, with their saddles and descents, in our DFT code, 9 runs (173 atoms): 763 to 13,928 s each on 8 vCPUs (AMD EPYC 9755, Intel Xeon).", "r²SCAN saddle search and single point, in our DFT code (173 atoms): 389 s on 16 vCPUs (AMD EPYC).", "single points in HSE06, DD-PBE0, HISS, with the search for lower states, in our DFT code, 2 runs (173 atoms): 134 to 211 s each on one H100.", "HSE06 saddle search and single point, in our DFT code (173 atoms): 140 s on one H100.", "r²SCAN relaxation and single point, in our DFT code (173 atoms): 575 s on 16 vCPUs (Intel Xeon 6975P-C).", "HSE06 relaxation and single point, in our DFT code (173 atoms): 57 s on one H100.", "the whole cell's rough r²SCAN force constants, by finite differences, in our DFT code, 2 runs (173 atoms): 307 to 317 s each on one H100."]}